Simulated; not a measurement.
{"series": "Selective deposition: Mo(CO)₆ [hexacarbonylmolybdenum] on a layer of HexSH [hexanethiol] on each surface", "what_changes": "the surface", "about": "These values are gathered from the members' own records, and the series may have further members that aren't given here. A pair of members is compared in the methods that have both. The methods disagree on it if two put it in opposite orders, each by more than any stated margin, and it's otherwise too close to tell if one is within that margin. Signs are counted likewise. A percentage is null where the mean size is within the margin. Agreement between methods doesn't show that they're right.", "quantities": [{"quantity": "the whole precursor's adsorption energy on the full layer, in eV", "methods_and_checks": ["Plane-wave PAW DFT on slabs in the DFT code. Learned potentials proposed the structures, r²SCAN+rVV10 converged them, and any other method is a single point on those. Energies have no zero-point terms. Each member has the fastest of its searched reactions, by transition-state theory at 250 °C and 10 Pa, so the sort can change along the series. A product can fall back until its by-product leaves, or until a further step uses it up, which is assumed to take a second. An H atom that splits off an arriving molecule on a metal is assumed not to return. The layer is one packing in a small periodic cell, on an ideal slab, and a missing molecule repeats in every cell. A real layer has a range of gaps, and boundaries and dirt, and can spread aside to make room. A co-reactant can also change it, as by hydrolysing a silane's remaining ligands. So these numbers don't say whether a real film grows. No barrier in a layer has been checked against a measurement. Forty cases on layers were searched again, from another seed and with twice the effort. In r²SCAN+rVV10, 76 bound states moved by 0.06 eV on average (5% of the binding), and three were lower by 0.2 to 0.9 eV. 126 reactions' tops moved by 0.15 eV (13% of their mean distance from the gas's level): 12 were lower by 0.2 to 1.3 eV, and 14 higher by 0.2 to 1.0. So the fastest rate at 250 °C moved over a hundredfold on 17 of 75 faces. Both searches share their potentials and their rules for sites, and can miss the same path. These are calculated steps on ideal slabs, and no forecast of whether or where a film grows, even where the methods agree. A rule that we built on such steps called 22 of 50 published cases of selective deposition rightly (44%), where always saying “no selectivity” gets 25."], "members": [{"member": "amorphous Al₂O₃ with 7.2 OH per nm²", "r²SCAN+rVV10": -0.45, "rev-vdW-DF2": -0.37, "optB88-vdW": -0.63, "HSE06-D3(BJ)": -0.49, "ωB97M-V": -0.47}, {"member": "bare Mo(110)", "r²SCAN+rVV10": -0.38, "rev-vdW-DF2": -0.31, "optB88-vdW": -0.49}]}, {"quantity": "the energy of the fastest reaction's top on the full layer, from the reactants, in eV", "methods_and_checks": ["Plane-wave PAW DFT on slabs in the DFT code. Learned potentials proposed the structures, r²SCAN+rVV10 converged them, and any other method is a single point on those. Energies have no zero-point terms. Each member has the fastest of its searched reactions, by transition-state theory at 250 °C and 10 Pa, so the sort can change along the series. A product can fall back until its by-product leaves, or until a further step uses it up, which is assumed to take a second. An H atom that splits off an arriving molecule on a metal is assumed not to return. The layer is one packing in a small periodic cell, on an ideal slab, and a missing molecule repeats in every cell. A real layer has a range of gaps, and boundaries and dirt, and can spread aside to make room. A co-reactant can also change it, as by hydrolysing a silane's remaining ligands. So these numbers don't say whether a real film grows. No barrier in a layer has been checked against a measurement. Forty cases on layers were searched again, from another seed and with twice the effort. In r²SCAN+rVV10, 76 bound states moved by 0.06 eV on average (5% of the binding), and three were lower by 0.2 to 0.9 eV. 126 reactions' tops moved by 0.15 eV (13% of their mean distance from the gas's level): 12 were lower by 0.2 to 1.3 eV, and 14 higher by 0.2 to 1.0. So the fastest rate at 250 °C moved over a hundredfold on 17 of 75 faces. Both searches share their potentials and their rules for sites, and can miss the same path. These are calculated steps on ideal slabs, and no forecast of whether or where a film grows, even where the methods agree. A rule that we built on such steps called 22 of 50 published cases of selective deposition rightly (44%), where always saying “no selectivity” gets 25."], "members": [{"member": "amorphous Al₂O₃ with 7.2 OH per nm²", "note": "[C₆H₁₃S]* + Mo(CO)₆ → [C₆H₁₃S]Mo(CO)₅* + CO, where the inhibitor's group is in square brackets. Its top is a constrained structure, and no saddle.", "r²SCAN+rVV10": 2.46, "rev-vdW-DF2": 2.69, "optB88-vdW": 2.32, "HSE06-D3(BJ)": 2.76, "ωB97M-V": 2.65}, {"member": "bare Mo(110)", "note": "Mo(CO)₆ → Mo(CO)₅* + CO*. Its top is a constrained structure, and no saddle. Somewhere on its path inhibitors have moved across the face, with no barrier calculated for that.", "r²SCAN+rVV10": 4.54, "rev-vdW-DF2": 5.01, "optB88-vdW": 4.83}]}, {"quantity": "the whole precursor's adsorption energy on the layer with one molecule missing, in eV", "methods_and_checks": ["Plane-wave PAW DFT on slabs in the DFT code. Learned potentials proposed the structures, r²SCAN+rVV10 converged them, and any other method is a single point on those. Energies have no zero-point terms. Each member has the fastest of its searched reactions, by transition-state theory at 250 °C and 10 Pa, so the sort can change along the series. A product can fall back until its by-product leaves, or until a further step uses it up, which is assumed to take a second. An H atom that splits off an arriving molecule on a metal is assumed not to return. The layer is one packing in a small periodic cell, on an ideal slab, and a missing molecule repeats in every cell. A real layer has a range of gaps, and boundaries and dirt, and can spread aside to make room. A co-reactant can also change it, as by hydrolysing a silane's remaining ligands. So these numbers don't say whether a real film grows. No barrier in a layer has been checked against a measurement. Forty cases on layers were searched again, from another seed and with twice the effort. In r²SCAN+rVV10, 76 bound states moved by 0.06 eV on average (5% of the binding), and three were lower by 0.2 to 0.9 eV. 126 reactions' tops moved by 0.15 eV (13% of their mean distance from the gas's level): 12 were lower by 0.2 to 1.3 eV, and 14 higher by 0.2 to 1.0. So the fastest rate at 250 °C moved over a hundredfold on 17 of 75 faces. Both searches share their potentials and their rules for sites, and can miss the same path. These are calculated steps on ideal slabs, and no forecast of whether or where a film grows, even where the methods agree. A rule that we built on such steps called 22 of 50 published cases of selective deposition rightly (44%), where always saying “no selectivity” gets 25."], "members": [{"member": "amorphous Al₂O₃ with 7.2 OH per nm²", "r²SCAN+rVV10": -0.55, "rev-vdW-DF2": -0.46, "optB88-vdW": -0.73, "HSE06-D3(BJ)": -0.58, "ωB97M-V": -0.59}, {"member": "bare Mo(110)", "r²SCAN+rVV10": -0.51, "rev-vdW-DF2": -0.22, "optB88-vdW": -0.46}]}, {"quantity": "the energy of the fastest reaction's top on the layer with one molecule missing, from the reactants, in eV", "methods_and_checks": ["Plane-wave PAW DFT on slabs in the DFT code. Learned potentials proposed the structures, r²SCAN+rVV10 converged them, and any other method is a single point on those. Energies have no zero-point terms. Each member has the fastest of its searched reactions, by transition-state theory at 250 °C and 10 Pa, so the sort can change along the series. A product can fall back until its by-product leaves, or until a further step uses it up, which is assumed to take a second. An H atom that splits off an arriving molecule on a metal is assumed not to return. The layer is one packing in a small periodic cell, on an ideal slab, and a missing molecule repeats in every cell. A real layer has a range of gaps, and boundaries and dirt, and can spread aside to make room. A co-reactant can also change it, as by hydrolysing a silane's remaining ligands. So these numbers don't say whether a real film grows. No barrier in a layer has been checked against a measurement. Forty cases on layers were searched again, from another seed and with twice the effort. In r²SCAN+rVV10, 76 bound states moved by 0.06 eV on average (5% of the binding), and three were lower by 0.2 to 0.9 eV. 126 reactions' tops moved by 0.15 eV (13% of their mean distance from the gas's level): 12 were lower by 0.2 to 1.3 eV, and 14 higher by 0.2 to 1.0. So the fastest rate at 250 °C moved over a hundredfold on 17 of 75 faces. Both searches share their potentials and their rules for sites, and can miss the same path. These are calculated steps on ideal slabs, and no forecast of whether or where a film grows, even where the methods agree. A rule that we built on such steps called 22 of 50 published cases of selective deposition rightly (44%), where always saying “no selectivity” gets 25."], "members": [{"member": "amorphous Al₂O₃ with 7.2 OH per nm²", "note": "[C₆H₁₃S]* + Mo(CO)₆ → [C₆H₁₃S]Mo(CO)₅* + CO, where the inhibitor's group is in square brackets. Somewhere on its path other bonds changed too, or an inhibitor was pushed up.", "r²SCAN+rVV10": 1.82, "rev-vdW-DF2": 2.06, "optB88-vdW": 1.62, "HSE06-D3(BJ)": 1.88, "ωB97M-V": 1.64}, {"member": "bare Mo(110)", "note": "Mo(CO)₆ → Mo(CO)₅* + CO*. Its top is a constrained structure, and no saddle.", "r²SCAN+rVV10": 1.34, "rev-vdW-DF2": 1.79, "optB88-vdW": 1.53}]}]}